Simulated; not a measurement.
{"material": "Pm-3m TmIn₃(111) on Pmc2₁ InGaN₂(010) [wurtzite (10-10)]", "family": "metals on semiconductors and insulators", "design": {"substrate": "InGaN2", "film": "TmIn3", "fit": 1}, "method": "One abrupt interface between two stoichiometric slabs in vacuum, at 0 K, with the film strained to the substrate. Indices are on the axes of each space group's standard setting. Each crystal was relaxed beforehand in r²SCAN+rVV10 in VASP. The learned potential PET-MAD ranked its faces and endings, and with D3 chose the arrangement, and but for magnetic metals and some other magnets set the film's thinning and inner displacements and each slab's far face, which DFT holds as they are. r²SCAN+rVV10 in our DFT code (PAW, 480 eV, dipole correction) relaxed up to 6 Å on each side of the interface, and the same atoms of each slab alone, for up to three pairs of endings. The values are those of the pair with the highest work of separation less the cost of its two cuts, which is the potential's less what the bare slabs gain in DFT. Band edges are those of the unstrained bulk crystals in HSE06, plus any spin–orbit shift from r²SCAN in VASP, lined up by the atoms' potentials in each slab's middle, and followed to the interface along any field there.", "check_against_measurements": {"summary": "The barriers were compared with published measurements on 249 pairs, whatever face was measured and with a pair's two barriers related by its measured gap, and were 0.45 eV off for electrons and 0.53 for holes (root mean square), with the largest misses on wide gaps. Their differences between two substrates under one metal beat predicting none, though for electrons only narrowly without the gaps of over 5 eV, but those between two metals on one substrate didn't: they were 0.44 eV off against 0.38, though 70% of those measured at 0.2 eV or more had the right sign. The works were compared with those of 62 pairs, mostly from liquid drops on ceramics or glass and then raised by 28% (the median by which the solid metals' calculated surface energies exceed their liquids' measured surface tensions), and were 0.76 J/m² too high on average, most of all on nitrides, SiC and diamond, and their differences were worse than predicting none (1.04 against 0.54 J/m²). The dipole is unchecked. Where two metals' barriers were calculated to differ by 0.65 eV or more, the measured difference was typically a third of that, so a ranking of metals is the calculation's, and may not hold in real contacts. The 25 electron barriers that were calculated at 0.6 eV or less, with 1.5 eV or more for holes, were 0.5 eV too low on average. About a fifth of the library was added after this comparison: most of its magnets, ordered alloys and semimetals, every crystal of over 24 atoms, and those with Pr, Nd or a noble gas. Eleven electron barriers with those metals, seven of them Cr's, were then 0.77 eV off, or 0.43 without Cr on BN, which was 2.2 eV too low. Three more were stopped unfinished.", "properties": {"electron barrier": {"bar": "missed, with an error in a change of substrate of 0.63 eV, against a bar of 0.40 and 1.31 for predicting no change", "least_change_taken_as_resolved": "0.65 eV"}, "hole barrier": {"bar": "missed, with an error in a change of substrate of 0.80 eV, against a bar of 0.40 and 1.71 for predicting no change", "least_change_taken_as_resolved": "0.8 eV"}}, "failed": {"a barrier's change between two metals on one substrate": "an error of 0.44 eV, against a bar of 0.40 and 0.38 for predicting no change", "work of separation": "an error in a change of 1.04 J/m², against a bar of 0.45 and 0.54 for predicting no change"}}, "known_limit": "Against measurements of liquid metals on crystals with a gap, this method's works of separation did worse than predicting no change. They are those of ideal, clean faces, and can be many times the measured ones, above all on diamond, SiC and nitrides. Where our DFT code holds a lanthanide's 4f shell in the core, it uses pslibrary's PAW files with an added f projector. That projector was set by agreement with VASP, so a repeat in VASP isn't wholly independent.", "warnings": ["Under this face, InGaN₂'s ordered cell has planes with unlike shares of In and Ga, where a random alloy's are alike. So its bare levels and the values belong to this ordering and ending, and needn't be the alloy's.", "The 4f electrons of Tm are held in the core, as for a trivalent atom, by pslibrary's PAW files with an added f projector that was set by agreement with VASP.", "InGaN₂ is a small ordered cell, which stands for a crystal whose mixed atoms are usually disordered. Its gap and band edges may differ from a random one's by a few tenths of an eV.", "Nothing tests how far the two crystals would react in time, or whether this interface could be grown. Other faces, endings or oxygen contents can give very different values."], "caution": "Some of these results are doubtful; see the notes after them.", "substrate": {"formula": "InGaN2", "space_group": "Pmc2_1", "lattice_lengths_A": [3.341, 5.848, 5.45], "face": "(010)", "cells_in_the_ending": 1, "outer_planes_before_relaxing": "InN, GaN at 1.0 Å, GaN at 2.8 Å", "on_the_relaxed_bare_face": "each element's outermost atom lies at a depth of 0.0 Å for N, 0.2 Å for In and 0.8 Å for Ga", "hse06_gap_eV": 1.59, "r2scan_rvv10_gap_without_spin_orbit_coupling_eV": 0.82, "spin_orbit_coupling_included": true, "bare_ionisation_energy_eV": 5.82, "bare_electron_affinity_eV": 4.23}, "film": {"formula": "TmIn3", "space_group": "Pm-3m", "lattice_lengths_A": [4.554, 4.554, 4.554], "face": "(111)", "cells_in_the_ending": 1, "outer_planes_before_relaxing": "TmIn₃, TmIn₃ at 2.6 Å", "on_the_relaxed_bare_face": "each element's outermost atom lies at a depth of 0.0 Å for In and 0.3 Å for Tm", "note": "The lattice lengths are the unstrained crystal's, and the bare levels the strained film's.", "bare_work_function_eV": 4.12}, "fit": "1 cell of TmIn₃(111) on 2 of InGaN₂(010), with [1-10] along [10-1], in 36.4 Å² and 84 atoms; the film is strained by +3.8% and −2.3% in the plane and −0.3% along its normal", "values": {"electron_barrier_eV": 0.01, "hole_barrier_eV": 1.59, "work_of_separation_J_per_m2": 2.28, "shortest_distance_across_A": 2.18, "interface_dipole_eV": -0.11}, "standard_errors": {"electron_barrier_eV": 0.2, "hole_barrier_eV": 0.2, "interface_dipole_eV": 0.2}, "definitions": {"electron_barrier_eV": "The substrate's conduction edge less the Fermi level.", "hole_barrier_eV": "The Fermi level less the substrate's valence edge.", "work_of_separation_J_per_m2": "The energy to part the interface into two relaxed slabs, with the film still strained.", "shortest_distance_across_A": "The shortest distance between an atom of the substrate and one of the film.", "interface_dipole_eV": "How far joining raises the film's levels against the substrate's, from where a common vacuum level puts them.", "standard_errors": "Rough allowances for tied endings, a field in a slab, charge in r²SCAN's bands or a semimetal's gap on the k-mesh. They aren't statistical, and leave out the method's own error."}, "search": ["the learned potential PET-MAD, with D3's dispersion, relaxed 32 placings of 2 pairs of endings, and has a work of separation of 2.32 J/m² for this one", "InGaN₂ ends, before relaxing and in one cell of its face, in InN, GaN at 1.0 Å, GaN at 2.8 Å", "TmIn₃ ends, before relaxing and in one cell of its face, in TmIn₃, TmIn₃ at 2.6 Å", "InGaN₂'s indices are on its ordered cell's axes, and its (010) is the (10-10) face of its parent wurtzite", "the potential has no spin, and was given Y in place of Tm"], "other_endings": ["in the same DFT with InGaN₂ ending in GaN, InN at 1.0 Å, which ranks 0.40 J/m² behind: electron barrier −0.23 eV, hole barrier 1.82 eV, dipole −0.62 eV and work of separation 1.93 J/m², with a bare ionisation energy of 6.56 eV for InGaN₂ and Tm–N nearest across (its joined cell's furthest atom, of Tm, moved 0.23 Å; less sure, for charge in r²SCAN's own bands and a negative barrier)"], "bonding": "shortest distance across 2.18 Å (Tm–N, the film's atom first); contacts within 1.17 times their covalent radii and 0.7 Å of both atoms' shortest: Tm–N 2.7 per nm² at 2.18 Å, In–N 2.7 per nm² at 2.23 Å, In–In 11.0 per nm² at 3.06–3.07 Å", "structure": {"cell_A": [[3.341, 5.45, 0.0], [-3.341, 5.45, 0.0], [0.0, 0.0, 48.0]], "symbols": "In N Ga N N Ga N In In N Ga N N Ga N In In N Ga N N Ga N In In N Ga N N Ga N In In N Ga N N Ga N In In N Ga N N Ga N In In N Ga N N Ga N In In N Ga N N Ga N In Tm In In In Tm In In In Tm In In In Tm In In In Tm In In In", "substrate_atoms": 64, "positions_from_the_learned_potential_A": [[-0.0, 5.25, 6.98], [0.0, 3.22, 6.76], [-1.67, 8.16, 7.6], [-1.67, 6.23, 7.8], [1.67, 3.5, 9.45], [1.67, 5.43, 9.62], [0.0, 0.57, 10.48], [0.0, 2.74, 10.52], [-0.0, 5.45, 12.56], [-0.0, 3.28, 12.62], [-1.67, 8.17, 13.53], [-1.67, 6.22, 13.63], [1.67, 3.5, 15.31], [1.67, 5.44, 15.41], [-0.0, 0.55, 16.32], [-0.0, 2.72, 16.38], [-0.0, 5.45, 18.41], [-0.0, 3.28, 18.47], [-1.67, 8.17, 19.38], [-1.67, 6.22, 19.48], [1.67, 3.5, 21.16], [1.67, 5.44, 21.26], [-0.0, 0.55, 22.16], [-0.0, 2.72, 22.23], [-0.0, 5.45, 24.24], [0.0, 3.28, 24.31], [-1.67, 8.17, 25.19], [-1.67, 6.23, 25.33], [1.65, 3.52, 26.96], [1.66, 5.47, 27.11], [0.0, 0.5, 28.04], [0.0, 2.7, 28.04], [-0.0, 10.7, 6.98], [0.0, 8.67, 6.76], [1.67, 8.16, 7.6], [1.67, 6.23, 7.8], [-1.67, 3.5, 9.45], [-1.67, 5.43, 9.62], [0.0, 6.02, 10.48], [0.0, 8.19, 10.52], [0.0, 10.9, 12.56], [-0.0, 8.73, 12.62], [1.67, 8.17, 13.53], [1.67, 6.22, 13.63], [-1.67, 3.5, 15.31], [-1.67, 5.44, 15.41], [-0.0, 6.0, 16.32], [0.0, 8.17, 16.38], [0.0, 10.9, 18.41], [-0.0, 8.73, 18.47], [1.67, 8.17, 19.38], [1.67, 6.22, 19.48], [-1.67, 3.5, 21.16], [-1.67, 5.44, 21.26], [-0.0, 6.0, 22.16], [0.0, 8.17, 22.23], [-0.0, 0.0, 24.25], [0.0, 8.73, 24.31], [-1.67, 2.72, 25.19], [1.67, 6.23, 25.33], [-1.64, 3.52, 26.96], [-1.65, 5.47, 27.11], [0.0, 6.07, 28.02], [0.0, 8.27, 28.07], [-0.01, 7.56, 41.01], [-0.0, 2.05, 41.24], [1.6, 4.79, 41.21], [-1.61, 4.79, 41.22], [-0.01, 0.21, 38.4], [-0.01, 5.66, 38.48], [-1.64, 2.95, 38.48], [1.63, 2.95, 38.48], [-0.01, 3.82, 35.81], [-0.01, 9.27, 35.81], [-1.68, 6.54, 35.81], [1.66, 6.54, 35.81], [-0.01, 7.36, 33.16], [-0.01, 1.94, 33.13], [1.69, 4.69, 33.15], [-1.71, 4.69, 33.15], [-0.01, 0.26, 30.26], [-0.0, 5.7, 30.22], [-1.66, 3.02, 30.64], [1.65, 3.02, 30.64]], "relaxed_positions_A": [[-0.0, 5.25, 6.98], [0.0, 3.22, 6.76], [-1.67, 8.16, 7.6], [-1.67, 6.23, 7.8], [1.67, 3.5, 9.45], [1.67, 5.43, 9.62], [0.0, 0.57, 10.48], [0.0, 2.74, 10.52], [0.0, 5.45, 12.56], [0.0, 3.28, 12.62], [-1.67, 8.17, 13.53], [-1.67, 6.22, 13.63], [1.67, 3.5, 15.31], [1.67, 5.44, 15.41], [0.0, 0.55, 16.32], [0.0, 2.72, 16.38], [0.0, 5.45, 18.41], [0.0, 3.28, 18.47], [-1.67, 8.17, 19.38], [-1.67, 6.22, 19.48], [1.67, 3.5, 21.16], [1.67, 5.44, 21.26], [0.0, 0.55, 22.16], [0.0, 2.72, 22.23], [-0.0, 5.46, 24.26], [-0.0, 3.29, 24.31], [-1.68, 8.17, 25.21], [-1.67, 6.23, 25.33], [1.65, 3.52, 26.97], [1.65, 5.46, 27.12], [-0.0, 0.51, 28.07], [-0.0, 2.72, 28.08], [-0.0, 10.7, 6.98], [0.0, 8.67, 6.76], [1.67, 8.16, 7.6], [1.67, 6.23, 7.8], [-1.67, 3.5, 9.45], [-1.67, 5.43, 9.62], [0.0, 6.02, 10.48], [0.0, 8.19, 10.52], [0.0, 10.9, 12.56], [0.0, 8.73, 12.62], [1.67, 8.17, 13.53], [1.67, 6.22, 13.63], [-1.67, 3.5, 15.31], [-1.67, 5.44, 15.41], [0.0, 6.0, 16.32], [0.0, 8.17, 16.38], [0.0, 10.9, 18.41], [0.0, 8.73, 18.47], [1.67, 8.17, 19.38], [1.67, 6.22, 19.48], [-1.67, 3.5, 21.16], [-1.67, 5.44, 21.26], [0.0, 6.0, 22.16], [0.0, 8.17, 22.23], [-0.0, 0.0, 24.26], [-0.0, 8.73, 24.32], [-1.67, 2.72, 25.21], [1.67, 6.23, 25.33], [-1.65, 3.52, 26.97], [-1.65, 5.46, 27.12], [-0.0, 6.06, 28.02], [-0.0, 8.27, 28.08], [-0.01, 7.56, 40.97], [-0.0, 2.05, 41.2], [1.6, 4.79, 41.17], [-1.61, 4.79, 41.18], [-0.0, 0.21, 38.37], [-0.01, 5.66, 38.44], [-1.64, 2.95, 38.44], [1.63, 2.95, 38.44], [-0.01, 3.82, 35.77], [-0.01, 9.27, 35.77], [-1.68, 6.54, 35.77], [1.66, 6.54, 35.77], [-0.01, 7.37, 33.16], [-0.01, 1.95, 33.13], [1.7, 4.69, 33.15], [-1.71, 4.69, 33.15], [-0.0, 0.27, 30.24], [-0.0, 5.7, 30.22], [-1.68, 3.01, 30.64], [1.67, 3.01, 30.64]], "largest_force_eV_per_A": 0.014}, "notes_on_the_results": {"warnings": ["The Fermi level has reached r²SCAN's own conduction band, whose carriers hold it back, so the barriers are less sure. The edges are read just behind the relaxed atoms."]}, "run_times": ["structure search with the learned potential PET-MAD and D3 (84 atoms): 157 s on 16 vCPUs (AMD EPYC).", "r²SCAN+rVV10 potentials and edges of a bulk crystal in our DFT code (8 atoms): 4 s on 16 vCPUs (AMD EPYC).", "HSE06 band edges of a bulk crystal in our DFT code (8 atoms): 22 s on 16 vCPUs (AMD EPYC).", "r²SCAN+rVV10 relaxation of a slab in our DFT code, 5 runs (20 to 84 atoms): 46 to 268 s each on 16 vCPUs (AMD EPYC).", "r²SCAN+rVV10 single point of a slab in our DFT code, 5 runs (20 to 84 atoms): 24 to 238 s each on 16 vCPUs (AMD EPYC, Intel Xeon)."]}